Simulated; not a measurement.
{"formula": "Ba4HfS6", "space_group": "R-3c", "property": "phonon spectrum", "method": {"name": "harmonic phonons by finite displacements in r²SCAN+rVV10", "program": "The DFT code for the forces and phonopy 4.13 for the interpolation, with our own scripts for the force constants and sums", "known_error": "In our tests of r²SCAN on insulators without moments, the highest optical frequency at Γ, without any longitudinal shift, was typically 1.3% from the measured one (91 crystals) and the entropy at 298 K 1.2% (62), with nine in ten within about 6 and 4%, but one soft polar mode was 30% too low."}, "notes": ["The force constants are from frozen waves at 4 distinct wavevectors, on a superlattice that is at least 17 Å across.", "The LO–TO splitting is from Born charges and ε∞ found by perturbation theory with r²SCAN.", "The sums over the modes are given whether or not the crystal survives to each temperature, and leave out anharmonicity and thermal expansion.", "An instability between the calculated wavevectors could be missed, as could a weak one to a uniform strain.", "The Debye temperature is that of a Debye spectrum with the same mean frequency, and can lie far from the usual one, which rests on the sound waves.", "The dispersion's lines are in the reciprocal axes of the conventional cell, and run from Γ up to the wave that doubles the primitive cell. A point with * is interpolated, which is least sure for the lowest branches, and can make a real mode imaginary. At ζ = 0 the longitudinal modes have their shift for that direction.", "Wavevectors q are in the reciprocal axes of the conventional cell.", "The values leave out spin–orbit coupling.", "The remaining notes are on the crystal's structure and ground state.", "The gap in r²SCAN+rVV10 is typically 20 to 30% too narrow, by our tests."], "structure": {"cell": {"a": 11.99, "c": 14.952}, "sites": [["Ba", "6a", 0, 0, 0.25], ["Ba", "18e", 0.3721, 0, 0.25], ["Hf", "6b", 0, 0, 0], ["S", "36f", 0.0264, 0.1868, 0.4003]], "relaxed_in": "r²SCAN+rVV10", "starting_structure": "a guess, made by putting other elements into another crystal's structure, and relaxing or resizing it with learned potentials"}, "values": {"has_imaginary_modes": false, "highest_frequency_cm-1": 328, "optical_frequencies_at_gamma_cm-1": [44, 44, 68, 68, 68, 73, 73, 74, 75, 78, 78, 81, 81, 81, 92, 92, 92, 98, 103, 103, 107, 107, 112, 123, 123, 134, 135, 146, 149, 150, 161, 161, 166, 166, 167, 175, 175, 178, 178, 181, 204, 204, 217, 217, 218, 218, 221, 229, 229, 235, 236, 236, 243, 251, 251, 257, 261, 261, 268, 268, 273, 322, 328], "frequencies_at_zone_boundary_cm-1": {"q = (1/2, 0, 1/2)": [40, 40, 43, 43, 63, 63, 68, 68, 72, 72, 74, 74, 78, 78, 80, 80, 83, 83, 90, 90, 92, 92, 101, 101, 116, 116, 121, 121, 138, 138, 145, 145, 158, 158, 166, 166, 172, 172, 172, 172, 182, 182, 204, 204, 211, 211, 218, 218, 223, 223, 232, 232, 236, 236, 246, 246, 255, 255, 257, 257, 270, 270, 285, 285, 325, 325], "q = (0, 1/2, 1)": [43, 47, 49, 57, 57, 63, 64, 66, 68, 72, 75, 75, 76, 77, 80, 82, 82, 87, 88, 94, 96, 98, 100, 102, 113, 116, 116, 121, 130, 134, 138, 150, 159, 160, 161, 166, 168, 168, 176, 178, 184, 189, 195, 200, 210, 212, 214, 217, 221, 227, 227, 230, 235, 238, 245, 249, 250, 252, 261, 269, 271, 273, 280, 289, 325, 326], "q = (0, 0, 3/2)": [57, 57, 57, 57, 66, 66, 66, 66, 67, 67, 74, 74, 79, 79, 79, 79, 81, 81, 84, 84, 84, 84, 113, 113, 114, 114, 114, 114, 133, 133, 144, 144, 164, 164, 164, 164, 169, 169, 186, 186, 186, 186, 209, 209, 209, 209, 214, 214, 218, 218, 218, 218, 241, 241, 241, 241, 253, 253, 274, 274, 276, 276, 276, 276, 325, 325]}, "dispersion_cm-1": {"(ζ, 0, 0)": {"ζ = 0": [0, 0, 0, 44, 44, 68, 68, 68, 73, 73, 74, 75, 78, 78, 81, 81, 81, 92, 92, 93, 98, 103, 104, 107, 107, 112, 123, 130, 134, 135, 146, 149, 150, 161, 167, 167, 167, 175, 175, 177, 178, 181, 189, 204, 216, 217, 218, 218, 221, 229, 229, 235, 235, 235, 243, 248, 251, 251, 257, 261, 268, 268, 273, 295, 322, 328], "ζ = 3/4*": [48, 48, 50, 53, 61, 61, 63, 68, 68, 71, 73, 75, 76, 79, 79, 81, 84, 85, 87, 89, 95, 95, 96, 110, 114, 115, 119, 119, 130, 133, 136, 152, 161, 162, 164, 164, 168, 172, 174, 179, 186, 191, 194, 203, 207, 212, 216, 217, 219, 222, 226, 233, 236, 238, 245, 247, 250, 255, 263, 266, 270, 275, 281, 287, 325, 326], "ζ = 3/2": [43, 47, 49, 57, 57, 63, 64, 66, 68, 72, 75, 75, 76, 77, 80, 82, 82, 87, 88, 94, 96, 98, 100, 102, 113, 116, 116, 121, 130, 134, 138, 150, 159, 160, 161, 166, 168, 168, 176, 178, 184, 189, 195, 200, 210, 212, 214, 217, 221, 227, 227, 230, 235, 238, 245, 249, 250, 252, 261, 269, 271, 273, 280, 289, 325, 326]}, "(ζ, ζ, 0)": {"ζ = 0": [0, 0, 0, 44, 44, 68, 68, 68, 73, 73, 74, 75, 78, 78, 81, 81, 81, 92, 92, 93, 98, 103, 104, 107, 107, 112, 123, 130, 134, 135, 146, 149, 150, 161, 167, 167, 167, 175, 175, 177, 178, 181, 189, 204, 216, 217, 218, 218, 221, 229, 229, 235, 235, 235, 243, 248, 251, 251, 257, 261, 268, 268, 273, 295, 322, 328], "ζ = 1/3*": [38, 43, 44, 56, 56, 60, 64, 70, 72, 73, 73, 75, 77, 78, 79, 80, 83, 86, 87, 89, 96, 97, 100, 103, 115, 115, 119, 121, 132, 137, 138, 150, 158, 161, 161, 166, 167, 171, 176, 178, 182, 188, 194, 205, 211, 211, 216, 217, 222, 224, 231, 232, 236, 238, 244, 245, 252, 252, 260, 266, 271, 272, 276, 291, 324, 327], "ζ = 1/2": [43, 47, 49, 57, 57, 63, 64, 66, 68, 72, 75, 75, 76, 77, 80, 82, 82, 87, 88, 94, 96, 98, 100, 102, 113, 116, 116, 121, 130, 134, 138, 150, 159, 160, 161, 166, 168, 168, 176, 178, 184, 189, 195, 200, 210, 212, 214, 217, 221, 227, 227, 230, 235, 238, 245, 249, 250, 252, 261, 269, 271, 273, 280, 289, 325, 326]}, "(0, 0, ζ)": {"ζ = 0": [0, 0, 0, 44, 44, 68, 68, 68, 73, 73, 74, 75, 78, 78, 81, 81, 81, 92, 92, 93, 98, 103, 103, 107, 107, 112, 123, 123, 134, 135, 147, 149, 153, 161, 161, 167, 167, 167, 175, 175, 178, 178, 204, 204, 217, 217, 218, 218, 221, 229, 229, 235, 236, 236, 242, 251, 251, 257, 261, 261, 268, 268, 273, 298, 322, 328], "ζ = 3/4*": [40, 40, 53, 53, 63, 64, 64, 65, 68, 68, 68, 77, 77, 77, 80, 80, 83, 87, 91, 91, 97, 97, 101, 105, 105, 116, 122, 122, 129, 134, 138, 151, 161, 164, 164, 166, 166, 172, 173, 173, 188, 188, 193, 202, 202, 216, 216, 217, 217, 225, 225, 234, 234, 243, 250, 250, 251, 252, 262, 262, 270, 280, 280, 289, 325, 326], "ζ = 3/2": [57, 57, 57, 57, 66, 66, 66, 66, 67, 67, 74, 74, 79, 79, 79, 79, 81, 81, 84, 84, 84, 84, 113, 113, 114, 114, 114, 114, 133, 133, 144, 144, 164, 164, 164, 164, 169, 169, 186, 186, 186, 186, 209, 209, 209, 209, 214, 214, 218, 218, 218, 218, 241, 241, 241, 241, 253, 253, 274, 274, 276, 276, 276, 276, 325, 325]}}, "density_of_states": {"bin_width_cm-1": 20, "percent_of_modes": [0, 1, 6, 15, 12, 7, 5, 4, 11, 4, 9, 8, 7, 6, 2, 0, 3]}, "mean_frequency_cm-1": 158, "mean_frequency_by_element_cm-1": {"Ba": 90, "Hf": 114, "S": 211}, "debye_temperature_of_the_mean_frequency_K": 303, "widest_gap_cm-1": 24, "branch_groups": [{"branches": 64, "range_cm-1": [0, 298], "kinetic_energy_percent": {"S": 53, "Ba": 37}}, {"branches": 2, "range_cm-1": [322, 328], "kinetic_energy_percent": {"S": 99}}], "zero_point_energy_meV_per_atom": 29.4, "vibrational_free_energy_meV_per_atom": {"50 K": 29, "100 K": 24, "200 K": 3, "298 K": -30, "600 K": -172, "1000 K": -420}, "vibrational_entropy_J_per_K_mol_atoms": {"50 K": 4.8, "100 K": 13.4, "200 K": 26.9, "298 K": 36.0, "600 K": 52.9, "1000 K": 65.6}, "isochoric_heat_capacity_J_per_K_mol_atoms": {"50 K": 8.5, "100 K": 16.4, "200 K": 22.0, "298 K": 23.5, "600 K": 24.6, "1000 K": 24.8}, "isochoric_specific_heat_at_298_K_J_per_g_K": 0.281, "mean_on_site_force_constant_N_per_m": {"Ba": 76, "Hf": 173, "S": 91}, "rms_displacement_along_one_axis_at_298_K_Å": {"Ba": 0.102, "Hf": 0.083, "S": 0.098}, "rms_displacement_along_one_axis_at_0_K_Å": {"Ba": 0.04, "Hf": 0.033, "S": 0.054}, "rms_displacement_by_axis_at_298_K_Å": {"Ba": {"c": 0.098, "perpendicular to c": 0.103}, "Hf": {"c": 0.076, "perpendicular to c": 0.086}, "S": {"c": 0.094, "perpendicular to c": 0.1}}}, "ground_state": {"method": "r²SCAN+rVV10", "program": "dft", "energy_above_hull_meV_per_atom": 0, "magnetic_order": "none"}, "notes_on_the_results": {"notes": ["The optical frequencies at Γ are without the shift of the longitudinal modes, which takes none above the highest.", "The zone's boundary is listed only where a wave doubles the cell. The softest mode there has 73% of its kinetic energy on Ba, 16% on S and 12% on Hf, and moves the atoms mostly perpendicular to c. Ba moves furthest."]}, "run_times": {"this_property": ["r²SCAN+rVV10 single point, 57 runs: from 13 s (22 atoms, 4×4×4 k-mesh) to 57 s (44 atoms, 32 k-points) on 16 vCPUs (AMD EPYC), summing to 38 min.", "r²SCAN DFPT permittivity and Born charges with their ground state (22 atoms, 32 k-points, further k-points of its own for the field's response): 25 s on 16 vCPUs (AMD EPYC).", "phonopy, phonon spectrum and thermal properties from given force constants (22 atoms): 4 s on 4 vCPUs (AMD EPYC).", "phonopy, phonon density of states from given force constants (22 atoms): 2 s on 4 vCPUs (AMD EPYC).", "phonopy, phonon dispersion from given force constants (22 atoms): 2 s on 4 vCPUs (AMD EPYC).", "Together these used 10 vCPU-hours."]}}